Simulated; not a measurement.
{"material": "P6/mmm NbAu₂(11-20) on P2₁/c Ba₃As₁₄(010)", "family": "metals on semiconductors and insulators", "design": {"substrate": "Ba3As14", "film": "NbAu2", "fit": 1}, "method": "One abrupt interface between two stoichiometric slabs in vacuum, at 0 K, with the film strained to the substrate. Indices are on the axes of each space group's standard setting. Each crystal was relaxed beforehand in r²SCAN+rVV10 in VASP. The learned potential PET-MAD ranked its faces and endings, and with D3 chose the arrangement, and but for magnetic metals and some other magnets set the film's thinning and inner displacements and each slab's far face, which DFT holds as they are. r²SCAN+rVV10 in our DFT code (PAW, 480 eV, dipole correction) relaxed up to 6 Å on each side of the interface, and the same atoms of each slab alone, for up to three pairs of endings. The values are those of the pair with the highest work of separation less the cost of its two cuts, which is the potential's less what the bare slabs gain in DFT. Band edges are those of the unstrained bulk crystals in HSE06, plus any spin–orbit shift from r²SCAN in VASP, lined up by the atoms' potentials in each slab's middle, and followed to the interface along any field there.", "check_against_measurements": {"summary": "The barriers were compared with published measurements on 249 pairs, whatever face was measured and with a pair's two barriers related by its measured gap, and were 0.45 eV off for electrons and 0.53 for holes (root mean square), with the largest misses on wide gaps. Their differences between two substrates under one metal beat predicting none, though for electrons only narrowly without the gaps of over 5 eV, but those between two metals on one substrate didn't: they were 0.44 eV off against 0.38, though 70% of those measured at 0.2 eV or more had the right sign. The works were compared with those of 62 pairs, mostly from liquid drops on ceramics or glass and then raised by 28% (the median by which the solid metals' calculated surface energies exceed their liquids' measured surface tensions), and were 0.76 J/m² too high on average, most of all on nitrides, SiC and diamond, and their differences were worse than predicting none (1.04 against 0.54 J/m²). The dipole is unchecked. Where two metals' barriers were calculated to differ by 0.65 eV or more, the measured difference was typically a third of that, so a ranking of metals is the calculation's, and may not hold in real contacts. The 25 electron barriers that were calculated at 0.6 eV or less, with 1.5 eV or more for holes, were 0.5 eV too low on average. About a fifth of the library was added after this comparison: most of its magnets, ordered alloys and semimetals, every crystal of over 24 atoms, and those with Pr, Nd or a noble gas. Eleven electron barriers with those metals, seven of them Cr's, were then 0.77 eV off, or 0.43 without Cr on BN, which was 2.2 eV too low. Three more were stopped unfinished.", "properties": {"electron barrier": {"bar": "missed, with an error in a change of substrate of 0.63 eV, against a bar of 0.40 and 1.31 for predicting no change", "least_change_taken_as_resolved": "0.65 eV"}, "hole barrier": {"bar": "missed, with an error in a change of substrate of 0.80 eV, against a bar of 0.40 and 1.71 for predicting no change", "least_change_taken_as_resolved": "0.8 eV"}}, "failed": {"a barrier's change between two metals on one substrate": "an error of 0.44 eV, against a bar of 0.40 and 0.38 for predicting no change", "work of separation": "an error in a change of 1.04 J/m², against a bar of 0.45 and 0.54 for predicting no change"}}, "known_limit": "Against measurements of liquid metals on crystals with a gap, this method's works of separation did worse than predicting no change. They are those of ideal, clean faces, and can be many times the measured ones, above all on diamond, SiC and nitrides.", "warnings": ["Only those faces of Ba₃As₁₄ that have small cells were tried, so it may have one of lower energy.", "Nothing tests how far the two crystals would react in time, or whether this interface could be grown. Other faces, endings or oxygen contents can give very different values."], "caution": "Some of these results are doubtful; see the notes after them.", "substrate": {"formula": "Ba3As14", "space_group": "P2_1/c", "lattice_lengths_A": [6.878, 13.681, 12.175], "face": "(010)", "cells_in_the_ending": 1, "outer_planes_before_relaxing": "As, As at 0.8 Å, As at 1.3 Å, BaAs at 1.8 Å (the cut goes through a plane of As₂, and leaves it partly filled, with As)", "on_the_relaxed_bare_face": "each element's outermost atom lies at a depth of 0.0 Å for As and 2.1 Å for Ba", "hse06_gap_eV": 1.76, "r2scan_rvv10_gap_without_spin_orbit_coupling_eV": 1.4, "spin_orbit_coupling_included": true, "bare_ionisation_energy_eV": 5.53, "bare_electron_affinity_eV": 3.77}, "film": {"formula": "NbAu2", "space_group": "P6/mmm", "lattice_lengths_A": [4.65, 4.65, 2.733], "face": "(11-20)", "cells_in_the_ending": 1, "outer_planes_before_relaxing": "NbAu₂, NbAu₂ at 2.3 Å", "on_the_relaxed_bare_face": "each element's outermost atom lies at a depth of 0.0 Å for Au and 0.3 Å for Nb", "note": "The lattice lengths are the unstrained crystal's, and the bare levels the strained film's.", "bare_work_function_eV": 5.01}, "fit": "6 cells of NbAu₂(11-20) on 2 of Ba₃As₁₄(010), with [1-10-2] along [101], in 138.5 Å² and 226 atoms; the film is strained by +4.5% and +0.3% in the plane and −1.6% along its normal", "values": {"electron_barrier_eV": 1.15, "hole_barrier_eV": 0.61, "work_of_separation_J_per_m2": 2.1, "shortest_distance_across_A": 2.48, "interface_dipole_eV": 0.09}, "standard_errors": {}, "definitions": {"electron_barrier_eV": "The substrate's conduction edge less the Fermi level.", "hole_barrier_eV": "The Fermi level less the substrate's valence edge.", "work_of_separation_J_per_m2": "The energy to part the interface into two relaxed slabs, with the film still strained.", "shortest_distance_across_A": "The shortest distance between an atom of the substrate and one of the film.", "interface_dipole_eV": "How far joining raises the film's levels against the substrate's, from where a common vacuum level puts them."}, "search": ["the learned potential PET-MAD, with D3's dispersion, relaxed 32 placings, and has a work of separation of 2.16 J/m² for this one", "Ba₃As₁₄ ends, before relaxing and in one cell of its face, in As, As at 0.8 Å, As at 1.3 Å, BaAs at 1.8 Å (the cut goes through a plane of As₂, and leaves it partly filled, with As)", "NbAu₂ ends, before relaxing and in one cell of its face, in NbAu₂, NbAu₂ at 2.3 Å"], "other_endings": [], "bonding": "shortest distance across 2.48 Å (Au–As, the film's atom first); contacts within 1.17 times their covalent radii and 0.7 Å of both atoms' shortest: Au–As 6.5 per nm² at 2.48–2.68 Å, Nb–As 8.7 per nm² at 2.55–2.79 Å, Au–Ba 1.4 per nm² at 3.15–3.30 Å", "structure": {"cell_A": [[-0.032, 10.067, 0.0], [-13.756, 0.0, 0.0], [0.0, 0.0, 51.84]], "symbols": "As As As Ba As As As As Ba As As As As Ba As As As As As As Ba As As As As Ba As As As As Ba As As As As As As Ba As As As As Ba As As As As Ba As As As As As As Ba As As As As Ba As As As As Ba As As As As As As Ba As As As As Ba As As As As Ba As As As As As As Ba As As As As Ba As As As As Ba As As As As As As Ba As As As As Ba As As As As Ba As As As As As As Ba As As As As Ba As As As As Ba As As As Nb Au Au Nb Au Au Nb Au Au Nb Au Au Nb Au Au Nb Au Au Nb Au Au Nb Au Au Nb Au Au Nb Au Au Nb Au Au Nb Au Au Nb Au Au Nb Au Au Nb Au Au Nb Au Au Nb Au Au Nb Au Au Nb Au Au Nb Au Au Nb Au Au Nb Au Au Nb Au Au Nb Au Au Nb Au Au Nb Au Au Nb Au Au Nb Au Au Nb Au Au Nb Au Au", "substrate_atoms": 136, "positions_from_the_learned_potential_A": [[-5.8, 8.62, 6.74], [-4.13, 7.13, 7.68], [-5.42, 5.11, 8.11], [-5.09, 0.87, 8.89], [-0.61, 8.39, 8.36], [-0.36, 6.11, 9.28], [-3.97, 8.13, 9.93], [-0.8, 1.9, 10.63], [-3.41, 5.04, 10.76], [-6.28, 8.01, 10.58], [-3.02, 1.78, 11.47], [-6.48, 3.76, 11.76], [-6.21, 1.39, 12.61], [-2.14, 8.78, 12.79], [-1.2, 4.77, 13.21], [-2.6, 2.82, 13.65], [-4.33, 6.35, 13.69], [-0.87, 1.32, 14.46], [-6.05, 7.85, 14.5], [-4.66, 9.81, 14.94], [-5.56, 3.75, 15.36], [-2.79, 6.43, 15.54], [-3.08, 8.79, 16.42], [-6.45, 6.8, 16.68], [-2.7, 3.16, 17.45], [-6.88, 0.0, 17.5], [-4.21, 6.9, 17.54], [-0.46, 3.27, 18.31], [-3.83, 1.28, 18.57], [-4.12, 3.64, 19.45], [-1.35, 6.32, 19.63], [-2.25, 0.26, 20.05], [-0.86, 2.22, 20.49], [-6.04, 8.75, 20.53], [-2.58, 3.71, 21.3], [-4.31, 7.25, 21.35], [-5.71, 5.29, 21.78], [-4.77, 1.28, 22.2], [-0.7, 8.67, 22.38], [-0.41, 6.31, 23.26], [-3.91, 8.3, 23.52], [-0.76, 1.87, 24.29], [-3.46, 5.03, 24.34], [-6.15, 8.2, 24.39], [-3.0, 1.77, 25.15], [-6.5, 3.76, 25.41], [-6.21, 1.39, 26.29], [-2.14, 8.78, 26.47], [-1.2, 4.77, 26.89], [-2.6, 2.82, 27.33], [-4.33, 6.35, 27.37], [-0.87, 1.32, 28.14], [-6.05, 7.85, 28.19], [-4.66, 9.81, 28.62], [-5.72, 3.91, 29.1], [-2.83, 6.44, 29.25], [-3.03, 8.82, 30.06], [-6.46, 6.98, 30.42], [-3.61, 2.97, 31.71], [-5.91, 0.34, 31.42], [-4.23, 6.97, 31.26], [-1.22, 2.6, 31.75], [-5.22, 8.59, 34.02], [-4.9, 2.53, 33.67], [-1.64, 5.61, 32.93], [-1.73, 8.86, 33.98], [-0.68, 2.13, 34.08], [-6.36, 5.6, 34.04], [-12.68, 8.62, 6.74], [-11.01, 7.13, 7.68], [-12.3, 5.11, 8.11], [-11.96, 0.87, 8.89], [-7.49, 8.39, 8.36], [-7.24, 6.11, 9.28], [-10.85, 8.13, 9.93], [-7.68, 1.9, 10.63], [-10.29, 5.04, 10.76], [-13.16, 8.01, 10.58], [-9.89, 1.78, 11.47], [-13.36, 3.76, 11.76], [-13.09, 1.39, 12.61], [-9.01, 8.78, 12.79], [-8.08, 4.77, 13.21], [-9.48, 2.82, 13.65], [-11.21, 6.35, 13.69], [-7.75, 1.32, 14.46], [-12.93, 7.85, 14.5], [-11.54, 9.81, 14.94], [-12.44, 3.75, 15.36], [-9.66, 6.43, 15.54], [-9.96, 8.79, 16.42], [-13.33, 6.8, 16.68], [-9.58, 3.16, 17.45], [0.0, 0.0, 17.5], [-11.09, 6.9, 17.54], [-7.34, 3.27, 18.31], [-10.71, 1.28, 18.57], [-11.0, 3.64, 19.45], [-8.23, 6.32, 19.63], [-9.13, 0.26, 20.05], [-7.73, 2.22, 20.49], [-12.91, 8.75, 20.53], [-9.46, 3.71, 21.3], [-11.19, 7.25, 21.35], [-12.59, 5.29, 21.78], [-11.65, 1.28, 22.2], [-7.58, 8.67, 22.38], [-7.28, 6.31, 23.26], [-10.79, 8.3, 23.52], [-7.64, 1.87, 24.29], [-10.33, 5.03, 24.34], [-13.03, 8.2, 24.39], [-9.87, 1.77, 25.15], [-13.38, 3.76, 25.41], [-13.09, 1.39, 26.29], [-9.01, 8.78, 26.47], [-8.08, 4.77, 26.89], [-9.48, 2.82, 27.33], [-11.21, 6.35, 27.37], [-7.75, 1.32, 28.14], [-12.93, 7.85, 28.19], [-11.54, 9.81, 28.62], [-12.52, 3.72, 29.01], [-9.68, 6.39, 29.22], [-9.95, 8.76, 30.07], [-13.36, 6.71, 30.31], [-9.75, 2.75, 30.63], [-13.61, 9.75, 31.37], [-11.14, 6.8, 31.17], [-8.11, 3.29, 32.25], [-11.52, 2.19, 32.08], [-11.8, 3.93, 33.9], [-8.5, 7.87, 32.9], [-10.64, 0.37, 33.46], [-8.23, 1.24, 33.6], [-9.43, 4.93, 33.86], [-5.74, 7.15, 44.78], [-5.37, 4.16, 45.1], [-3.77, 1.76, 45.1], [-3.44, 3.79, 42.8], [-3.06, 0.7, 42.69], [-6.09, 5.21, 42.69], [-5.73, 7.15, 40.43], [-5.34, 4.06, 40.43], [-3.81, 1.85, 40.43], [-3.43, 3.79, 38.14], [-3.06, 0.76, 38.1], [-6.03, 5.15, 38.11], [-1.13, 0.42, 35.92], [-5.27, 4.04, 35.76], [-3.72, 1.69, 35.68], [-3.45, 8.83, 44.78], [-3.09, 5.84, 45.1], [-1.48, 3.43, 45.1], [-1.15, 5.47, 42.8], [-0.78, 2.38, 42.69], [-3.8, 6.89, 42.69], [-3.45, 8.83, 40.43], [-3.05, 5.74, 40.43], [-1.52, 3.53, 40.43], [-1.16, 5.5, 38.11], [-0.74, 2.36, 38.15], [-3.82, 6.95, 38.21], [-12.55, 2.15, 35.88], [-3.14, 5.9, 35.84], [-1.57, 3.65, 35.91], [-8.02, 5.47, 44.78], [-7.66, 2.49, 45.1], [-6.05, 0.08, 45.1], [-5.72, 2.12, 42.8], [-5.38, 9.09, 42.69], [-8.38, 3.53, 42.69], [-8.02, 5.47, 40.43], [-7.62, 2.38, 40.43], [-6.09, 0.17, 40.43], [-5.73, 2.11, 38.12], [-5.39, 9.13, 38.16], [-8.35, 3.55, 38.17], [-3.46, 8.83, 35.92], [-7.71, 2.44, 35.83], [-6.15, 0.17, 35.83], [-10.31, 3.79, 44.78], [-9.95, 0.81, 45.1], [-8.37, 8.47, 45.1], [-8.01, 0.44, 42.8], [-7.67, 7.41, 42.69], [-10.66, 1.85, 42.69], [-10.31, 3.79, 40.43], [-9.91, 0.71, 40.43], [-8.41, 8.56, 40.43], [-8.01, 0.45, 38.16], [-7.63, 7.33, 38.24], [-10.68, 1.87, 38.19], [-5.77, 7.16, 36.04], [-9.98, 0.72, 35.89], [-8.42, 8.49, 35.97], [-12.6, 2.12, 44.78], [-12.27, 9.2, 45.1], [-10.66, 6.79, 45.1], [-10.33, 8.83, 42.8], [-9.96, 5.73, 42.69], [-12.95, 0.18, 42.69], [-12.6, 2.12, 40.43], [-12.23, 9.1, 40.43], [-10.7, 6.89, 40.43], [-10.34, 8.81, 38.12], [-9.99, 5.72, 38.17], [-12.94, 0.16, 38.12], [-8.05, 5.47, 36.03], [-12.3, 9.16, 35.72], [-10.68, 6.87, 35.81], [-1.13, 0.44, 44.78], [-0.8, 7.52, 45.1], [-12.95, 5.11, 45.1], [-12.62, 7.15, 42.8], [-12.25, 4.06, 42.69], [-1.51, 8.57, 42.69], [-1.13, 0.44, 40.43], [-0.76, 7.42, 40.43], [-12.99, 5.21, 40.43], [-12.62, 7.17, 38.09], [-12.27, 4.04, 38.16], [-1.54, 8.61, 38.19], [-10.31, 3.78, 36.1], [-0.76, 7.44, 35.87], [-12.97, 5.25, 35.85]], "relaxed_positions_A": [[-5.8, 8.62, 6.74], [-4.13, 7.13, 7.68], [-5.42, 5.11, 8.11], [-5.09, 0.87, 8.89], [-0.61, 8.39, 8.36], [-0.36, 6.11, 9.28], [-3.97, 8.13, 9.93], [-0.8, 1.9, 10.63], [-3.41, 5.04, 10.76], [-6.28, 8.01, 10.58], [-3.02, 1.78, 11.47], [-6.48, 3.76, 11.76], [-6.21, 1.39, 12.61], [-2.14, 8.78, 12.79], [-1.2, 4.77, 13.21], [-2.6, 2.82, 13.65], [-4.33, 6.35, 13.69], [-0.87, 1.32, 14.46], [-6.05, 7.85, 14.5], [-4.66, 9.81, 14.94], [-5.56, 3.75, 15.36], [-2.79, 6.43, 15.54], [-3.08, 8.79, 16.42], [-6.45, 6.8, 16.68], [-2.7, 3.16, 17.45], [-6.88, 0.0, 17.5], [-4.21, 6.9, 17.54], [-0.46, 3.27, 18.31], [-3.83, 1.28, 18.57], [-4.12, 3.64, 19.45], [-1.35, 6.32, 19.63], [-2.25, 0.26, 20.05], [-0.86, 2.22, 20.49], [-6.04, 8.75, 20.53], [-2.58, 3.71, 21.3], [-4.31, 7.25, 21.35], [-5.71, 5.29, 21.78], [-4.77, 1.28, 22.2], [-0.7, 8.67, 22.38], [-0.41, 6.31, 23.26], [-3.91, 8.3, 23.52], [-0.76, 1.87, 24.29], [-3.46, 5.03, 24.34], [-6.15, 8.2, 24.39], [-3.0, 1.77, 25.15], [-6.5, 3.76, 25.41], [-6.21, 1.39, 26.29], [-2.14, 8.78, 26.47], [-1.2, 4.77, 26.89], [-2.6, 2.82, 27.33], [-4.33, 6.35, 27.37], [-0.87, 1.32, 28.14], [-6.05, 7.85, 28.19], [-4.66, 9.81, 28.62], [-5.68, 3.92, 29.13], [-2.82, 6.44, 29.25], [-3.03, 8.82, 30.08], [-6.48, 6.98, 30.42], [-3.59, 2.85, 31.73], [-6.03, 0.33, 31.34], [-4.24, 6.99, 31.25], [-1.16, 2.61, 31.76], [-5.25, 8.67, 34.04], [-4.84, 2.44, 33.68], [-1.68, 5.58, 32.96], [-1.82, 8.89, 33.98], [-0.67, 2.11, 34.08], [-6.34, 5.63, 34.06], [-12.68, 8.62, 6.74], [-11.01, 7.13, 7.68], [-12.3, 5.11, 8.11], [-11.96, 0.87, 8.89], [-7.49, 8.39, 8.36], [-7.24, 6.11, 9.28], [-10.85, 8.13, 9.93], [-7.68, 1.9, 10.63], [-10.29, 5.04, 10.76], [-13.16, 8.01, 10.58], [-9.89, 1.78, 11.47], [-13.36, 3.76, 11.76], [-13.09, 1.39, 12.61], [-9.01, 8.78, 12.79], [-8.08, 4.77, 13.21], [-9.48, 2.82, 13.65], [-11.21, 6.35, 13.69], [-7.75, 1.32, 14.46], [-12.93, 7.85, 14.5], [-11.54, 9.81, 14.94], [-12.44, 3.75, 15.36], [-9.66, 6.43, 15.54], [-9.96, 8.79, 16.42], [-13.33, 6.8, 16.68], [-9.58, 3.16, 17.45], [0.0, 0.0, 17.5], [-11.09, 6.9, 17.54], [-7.34, 3.27, 18.31], [-10.71, 1.28, 18.57], [-11.0, 3.64, 19.45], [-8.23, 6.32, 19.63], [-9.13, 0.26, 20.05], [-7.73, 2.22, 20.49], [-12.91, 8.75, 20.53], [-9.46, 3.71, 21.3], [-11.19, 7.25, 21.35], [-12.59, 5.29, 21.78], [-11.65, 1.28, 22.2], [-7.58, 8.67, 22.38], [-7.28, 6.31, 23.26], [-10.79, 8.3, 23.52], [-7.64, 1.87, 24.29], [-10.33, 5.03, 24.34], [-13.03, 8.2, 24.39], [-9.87, 1.77, 25.15], [-13.38, 3.76, 25.41], [-13.09, 1.39, 26.29], [-9.01, 8.78, 26.47], [-8.08, 4.77, 26.89], [-9.48, 2.82, 27.33], [-11.21, 6.35, 27.37], [-7.75, 1.32, 28.14], [-12.93, 7.85, 28.19], [-11.54, 9.81, 28.62], [-12.49, 3.71, 29.01], [-9.69, 6.39, 29.23], [-9.99, 8.76, 30.09], [-13.37, 6.69, 30.32], [-9.71, 2.72, 30.66], [-13.61, 9.75, 31.38], [-11.15, 6.8, 31.19], [-8.05, 3.33, 32.22], [-11.48, 2.17, 32.11], [-11.83, 3.92, 33.93], [-8.51, 7.86, 32.93], [-10.53, 0.41, 33.49], [-8.14, 1.32, 33.63], [-9.46, 4.94, 33.88], [-5.75, 7.15, 44.83], [-5.39, 4.16, 45.15], [-3.78, 1.75, 45.15], [-3.45, 3.79, 42.85], [-3.08, 0.7, 42.74], [-6.1, 5.21, 42.74], [-5.75, 7.15, 40.48], [-5.35, 4.06, 40.48], [-3.82, 1.85, 40.48], [-3.42, 3.8, 38.17], [-3.05, 0.75, 38.18], [-6.05, 5.14, 38.16], [-1.15, 0.42, 35.93], [-5.3, 4.04, 35.78], [-3.76, 1.72, 35.79], [-3.46, 8.82, 44.83], [-3.1, 5.84, 45.15], [-1.49, 3.43, 45.15], [-1.16, 5.47, 42.85], [-0.79, 2.38, 42.74], [-3.81, 6.88, 42.74], [-3.46, 8.82, 40.48], [-3.06, 5.74, 40.48], [-1.53, 3.53, 40.48], [-1.18, 5.47, 38.15], [-0.75, 2.38, 38.19], [-3.85, 6.93, 38.25], [-12.56, 2.13, 35.95], [-3.13, 5.86, 35.91], [-1.58, 3.61, 35.92], [-8.04, 5.47, 44.83], [-7.67, 2.48, 45.15], [-6.07, 0.07, 45.15], [-5.74, 2.11, 42.85], [-5.4, 9.09, 42.74], [-8.39, 3.53, 42.74], [-8.03, 5.47, 40.48], [-7.64, 2.38, 40.48], [-6.11, 0.17, 40.48], [-5.75, 2.11, 38.17], [-5.38, 9.12, 38.23], [-8.36, 3.54, 38.23], [-3.49, 8.86, 35.95], [-7.74, 2.42, 35.88], [-6.17, 0.15, 35.91], [-10.32, 3.79, 44.83], [-9.96, 0.81, 45.15], [-8.39, 8.46, 45.15], [-8.02, 0.43, 42.85], [-7.68, 7.41, 42.74], [-10.68, 1.85, 42.74], [-10.32, 3.79, 40.48], [-9.92, 0.7, 40.48], [-8.43, 8.56, 40.48], [-8.03, 0.46, 38.2], [-7.64, 7.34, 38.28], [-10.7, 1.85, 38.24], [-5.78, 7.17, 36.05], [-10.03, 0.72, 35.93], [-8.45, 8.51, 36.02], [-12.61, 2.11, 44.83], [-12.28, 9.2, 45.15], [-10.67, 6.79, 45.15], [-10.34, 8.82, 42.85], [-9.97, 5.73, 42.74], [-12.96, 0.17, 42.74], [-12.61, 2.11, 40.48], [-12.24, 9.09, 40.48], [-10.71, 6.88, 40.48], [-10.35, 8.8, 38.18], [-9.99, 5.71, 38.23], [-12.98, 0.16, 38.19], [-8.07, 5.47, 36.08], [-12.28, 9.11, 35.83], [-10.68, 6.84, 35.85], [-1.14, 0.43, 44.83], [-0.81, 7.52, 45.15], [-12.96, 5.11, 45.15], [-12.63, 7.15, 42.85], [-12.26, 4.05, 42.74], [-1.53, 8.56, 42.74], [-1.14, 0.44, 40.48], [-0.77, 7.41, 40.48], [-13.0, 5.21, 40.48], [-12.63, 7.16, 38.11], [-12.27, 4.05, 38.19], [-1.56, 8.58, 38.22], [-10.28, 3.78, 36.14], [-0.79, 7.47, 35.86], [-13.03, 5.25, 35.87]], "largest_force_eV_per_A": 0.049}, "notes_on_the_results": {"warnings": ["Ba₃As₁₄'s bare levels, and so the dipole, are those of its partly filled plane, and may be far from a real surface's. So may the line-up, where the crystals hardly bond.", "The joined cell has rearranged, moving an atom of As in Ba₃As₁₄ by 4.3 Å, and another search could end elsewhere.", "The crystals have begun to react or mix, and the values include that. These atoms have lost at least half of their shortest bonds to their own crystal, and are bonded to the other: 1 As of Ba₃As₁₄ (from As to Nb) and 4 As of Ba₃As₁₄ (from As to Au)."]}, "run_times": ["structure search with the learned potential PET-MAD and D3 (226 atoms): 816 s on 16 vCPUs (AMD EPYC).", "r²SCAN+rVV10 potentials and edges of a bulk crystal in our DFT code (34 atoms): 16 s on 16 vCPUs (AMD EPYC).", "HSE06 band edges of a bulk crystal in our DFT code (34 atoms): 66 s on 60 vCPUs (Intel Xeon).", "r²SCAN+rVV10 relaxation of a slab in our DFT code, 3 runs (90 to 226 atoms): 101 to 1,700 s each on 16 vCPUs (AMD EPYC, Intel Xeon).", "r²SCAN+rVV10 single point of a slab in our DFT code (226 atoms): 541 s on 60 vCPUs (Intel Xeon).", "r²SCAN+rVV10 single point of a slab in our DFT code, 2 runs (90 to 136 atoms): 90 to 320 s each on 16 vCPUs (AMD EPYC)."]}